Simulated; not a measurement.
{"reaction": "Hf(CH3O)4 + AlH3 → HfH(CH3O)3 + AlH2(CH3O)", "what": "Exchange of ligands in the gas: CH3O on Hf changes places with H on the Al of AlH3.", "about": "One reaction of two uncharged molecules in the gas. The first is a precursor for atomic layer or chemical vapour deposition, a fragment of one or the product of its earlier exchanges, and the other a co-reactant, etchant, by-product or radical that it may meet. Such reactions run where doses overlap, and are only analogues of those on a surface. The reaction was listed by rule, so the same pair may react faster in another way, and its molecules may never have been made. Each is taken as a monomer, though some, such as BH3 and many of Al's, dimerise. Formulas show which atoms are joined, and no multiple bonds.", "method": {"program": "PySCF 2.15.1, in Gaussian basis sets with density fitting. Elements beyond Kr have scalar-relativistic core potentials, and lighter ones no relativity.", "search": "The learned potential OrbMol-v2 searched each molecule's shapes, conformers and spins. It sought the path from random guesses with the bonds half made, and by drawing the free molecules together, and followed each saddle down on both sides. Isomers of one complex are taken to interconvert freely.", "structures": "The lowest few forms of each molecule and the lowest path's saddles were relaxed in ωB97X-D3(BJ), in def2-TZVP with def2-SVP on C and H. So were that path's intermediates, and the reactants' complex and the deepest one where the potential binds them by over 34 kJ/mol, in one whole spin. That functional also gave the harmonic vibrations (by finite differences), the dipoles, the Mayer bond orders and the Hirshfeld charges, whose free atoms are spherical, spin-restricted Hartree–Fock ones.", "energies": "Single points on those structures in def2-TZVPD, with no counterpoise correction. ωB97M-V is the main method, and each molecule has the spin that is lowest in it. Open shells are unrestricted, and so is a singlet saddle, pair's complex or molecule with a partly filled d shell, where ωB97X-D3(BJ) finds that lower. Those states were tested for stability only in that functional, from which the others start. The d⁰ molecules of Cr, Ru and Os were tested too, unless a doubt says otherwise, but are taken as open shells only where all four functionals prefer that by 8 kJ/mol or more, since exact exchange favours it. Other singlet molecules are restricted and untested. r²SCAN has no exact exchange, and usually puts barriers too low. Spin–orbit coupling is left out, but for the levels of free O, OH and halogen atoms, which are from separate first-order PBE0 runs in our DFT code.", "CCSD(T)": "On restricted Hartree–Fock orbitals with a frozen core, in def2-TZVPP, plus MP2's change on going to def2-QZVPP. It isn't extrapolated to a complete basis. Transition metals' outer s and p shells, and the d shells of Ga to Br and In to I, are correlated in these valence bases with no counterpoise correction, which overbinds their saddles and complexes (by up to 26 kJ/mol, or 39%, in a few tests in MP2).", "thermal_terms": "Ideal gases at 1 bar, of rigid rotors with unscaled harmonic vibrations, each in one conformer. The entropy of modes under about 100 cm⁻¹ is damped by Grimme's formula. All the methods share these terms.", "rates": "Transition-state theory from the free reactants over each saddle, with Eckart's tunnelling. That is in series with their meeting, as hard spheres 5 Å across, and with the products' parting, by detailed balance with such a meeting (or for a single product, with its falling apart at kT/h). They're forward rates, in the limit of high pressure, with any complex in a steady state. An error of 10 kJ/mol changes one eightfold at 300 °C. The shared entropies' error can be tenfold too, and isn't in the spread."}, "known_errors": ["Against measurements on small molecules, ωB97M-V missed three of our five marks. Its reaction enthalpies are off by 7 kJ/mol on average (8%) in 27 cases with no transition metal, which passed, and by 20 (24%) in 14 with one, which missed. Its 16 rates of abstraction are off threefold on average, which passed. Its 12 other rates are off twentyfold, and their changes between like cases by 106%, which missed. The worst are its only two of transition metals: Ti(NMe2)4 with NH3 is ten million times too slow, for no known reason, and Fe(CO)4 with H2, which changes spin, 20,000 times too fast. Its 20 activation energies are off by 7 kJ/mol (42%), which missed. In that order CCSD(T), which lacks that Ti case, is off by 6%, 16%, elevenfold, eightfold and 21%. Four more cases have no calculated rate. Nearly all the rates are of silanes and germanes, and none is of Mo, W, Ru, Rh or Ir, nor of an exchange between centres, a silylation, an addition to an oxo or a transfer of O.", "In 47 random cases with a rate, most of them small, a separate search from other random starts gave one over ten times higher in 1 (2%), by 300,000 times, and over ten times lower in 2.", "DFT refines only the potential's lowest saddle for a stage, unless that fails. "], "molecules": {"Hf(CH3O)4": {"spin": "singlet", "reacting_bonds": ["Hf–O 1.93 Å, order 0.98"], "charges_e": ["Hf +0.88"], "dipole_D": 0.02, "symmetry_number": 12}, "AlH3": {"spin": "singlet", "reacting_bonds": ["Al–H 1.59 Å, order 0.95"], "charges_e": ["Al +0.49"], "dipole_D": 0.0, "symmetry_number": 6}, "HfH(CH3O)3": {"spin": "singlet", "reacting_bonds": ["Hf–H 1.87 Å, order 0.95"], "charges_e": ["Hf +0.79"], "dipole_D": 2.86, "symmetry_number": 3}, "AlH2(CH3O)": {"spin": "singlet", "reacting_bonds": ["Al–O 1.69 Å, order 1.17"], "charges_e": ["Al +0.56"], "dipole_D": 1.04, "symmetry_number": 1}}, "reaction_enthalpy_at_298_K_kJ_mol": {"ωB97M-V": 19.6, "PW6B95-D3(BJ)": 23.3, "PBE0-D3(BJ)": 23.5, "r²SCAN-D4": 21.9, "CCSD(T)": 24.9, "range": "5.3 kJ/mol, 23% of their mean size", "signs": "agree"}, "of_which_zero_point_kJ_mol": 5.8, "reaction_entropy_at_298_K_J_mol_K": 25.9, "ωB97M-V_reaction_free_energy_at_1_bar_kJ_mol": {"100 °C": 8.8, "200 °C": 4.4, "300 °C": -0.3, "400 °C": -5.2}, "paths": [{"whole_spin": "singlet", "tries": 336, "path": "The lowest found. A lower one may exist.", "another_search": "Those tries were in two searches, of which the other found no path.", "stages": [{"no_barrier": "On the potential the free reactants can fall together into an intermediate with both the old and the new bonds with no barrier. ωB97X-D3(BJ) single points at 19 places on that approach, from +3 to -168 kJ/mol over those molecules in their lowest spins, show none over 4 kJ/mol, though one between two of them wouldn't show, and that functional and basis tend to bind more than ωB97M-V does."}, {"saddle_between": "an intermediate with both the old and the new bonds and the products' complex, by descents on the potential, whose saddle is like this one", "imaginary_mode_cm-1": "95i", "enthalpy_over_the_free_reactants_at_298_K_kJ_mol": {"ωB97M-V": -81.5, "PW6B95-D3(BJ)": -89.5, "PBE0-D3(BJ)": -90.6, "r²SCAN-D4": -94.5, "range": "13.0 kJ/mol, 15% of their mean size", "signs": "agree"}, "of_which_zero_point_kJ_mol": 17.1, "entropy_at_298_K_J_mol_K": -150.3, "parting": ["Hf–O 3.57 Å, order 0.03", "Al–H 1.70 Å, order 0.52"], "forming": ["Hf–H 2.05 Å, order 0.41", "Al–O 1.71 Å, order 1.08"], "other_bonds_between_the_two": ["Hf–Al 2.87 Å, order 0.37", "Hf–H 2.09 Å, order 0.35"], "charge_on_the_first_reactants_atoms_e": -0.04, "structure_Å": "Hf 0.00 0.00 0.00; C 0.76 -1.09 -3.02; H 0.12 -0.46 -3.66; H 0.50 -2.14 -3.19; H 1.81 -0.93 -3.31; O 0.58 -0.76 -1.67; C -3.95 -0.48 0.48; H -3.48 -0.47 1.48; H -3.72 -1.45 0.01; H -5.04 -0.43 0.62; O -3.50 0.58 -0.32; C 2.77 1.19 1.32; H 2.78 2.25 1.61; H 3.57 1.03 0.58; H 3.00 0.58 2.21; O 1.53 0.84 0.78; C -1.11 -2.61 1.71; H -0.29 -3.04 2.31; H -1.47 -3.38 1.01; H -1.94 -2.34 2.39; O -0.68 -1.48 1.01; Al -2.27 1.75 -0.17; H -1.04 1.27 -1.23; H -1.29 1.23 1.10; H -2.53 3.30 -0.24"}], "lowest_complexes_found": [{"what": "the products' complex", "enthalpy_over_the_free_reactants_at_298_K_kJ_mol": {"ωB97M-V": -181.6, "PW6B95-D3(BJ)": -173.5, "PBE0-D3(BJ)": -171.8, "r²SCAN-D4": -180.2, "range": "9.8 kJ/mol, 6% of their mean size", "signs": "agree"}, "entropy_at_298_K_J_mol_K": -152.9, "parting": ["Hf–O 2.17 Å, order 0.46", "Al–H 4.05 Å, order 0.00"], "forming": ["Hf–H 1.85 Å, order 0.98", "Al–O 1.82 Å, order 0.67"], "other_bonds_between_the_two": ["O–Al 1.83 Å, order 0.65"], "charge_on_the_first_reactants_atoms_e": 0.16}, {"what": "an intermediate with both the old and the new bonds", "enthalpy_over_the_free_reactants_at_298_K_kJ_mol": {"ωB97M-V": -154.4, "PW6B95-D3(BJ)": -155.4, "PBE0-D3(BJ)": -155.4, "r²SCAN-D4": -160.2, "range": "5.8 kJ/mol, 4% of their mean size", "signs": "agree"}, "entropy_at_298_K_J_mol_K": -144.2, "parting": ["Hf–O 2.12 Å, order 0.53", "Al–H 1.66 Å, order 0.63"], "forming": ["Hf–H 2.14 Å, order 0.30", "Al–O 1.84 Å, order 0.62"], "other_bonds_between_the_two": ["Hf–Al 3.04 Å, order 0.17"], "charge_on_the_first_reactants_atoms_e": 0.14}]}], "rates": {"°C": [100, 200, 300, 400], "log10_rate_constant_cm3_per_molecule_and_s": {"ωB97M-V": [-10.7, -10.0, -9.6, -9.4], "PW6B95-D3(BJ)": [-11.3, -10.4, -9.9, -9.6], "PBE0-D3(BJ)": [-11.3, -10.4, -9.9, -9.6], "r²SCAN-D4": [-11.1, -10.2, -9.8, -9.5], "range": [0.6, 0.4, 0.3, 0.2]}, "ωB97M-V_log10_chance_per_collision": [-1.4, -0.7, -0.4, -0.2], "ωB97M-V_limited_at_300_°C_by": "the products' parting, so this is only a ceiling, and the need to line up can make the real rate far lower", "ωB97M-V_tunnelling_factor_at_the_highest_saddle": [1.0, 1.0, 1.0, 1.0]}, "doubts": ["Some of these results are doubtful; see the notes after them."], "notes_on_the_results": {"doubts": ["Its highest saddle lies below the free reactants in electronic energy, where transition-state theory overstates the rate.", "At 100 °C and 1 bar a complex's free energy in ωB97M-V is 125 kJ/mol under both the free reactants' and the products'. So once collisions have cooled it the pair can be held there, and the products may come far more slowly than this rate, which counts only free reactants."]}, "run_times": ["search over shapes, conformers and spins, with the learned potential OrbMol-v2, 4 runs (4 to 21 atoms): 13 to 63 s each on 4 vCPUs (AMD EPYC, Intel Xeon).", "ωB97X-D3(BJ) relaxations and vibrations, and single points in four functionals, in PySCF, 2 runs (17 to 21 atoms): 658 to 1,650 s each on 8 vCPUs (AMD EPYC).", "ωB97X-D3(BJ) relaxations and vibrations, and single points in four functionals, in PySCF, 2 runs (4 to 8 atoms): 15 to 79 s each on 4 vCPUs (AMD EPYC, Intel Xeon).", "search for a reaction's path, with the learned potential OrbMol-v2, 2 runs (25 atoms): 1,106 to 1,553 s each on 16 vCPUs (AMD EPYC).", "ωB97X-D3(BJ) relaxation of a complex, its vibrations, and single points in four functionals, in PySCF, 3 runs (25 atoms): 1,707 to 2,660 s each on 16 vCPUs (AMD EPYC).", "ωB97X-D3(BJ) single points along a path, in PySCF (25 atoms): 349 s on 16 vCPUs (AMD EPYC).", "ωB97X-D3(BJ) saddle search and vibrations, and single points in four functionals, in PySCF (25 atoms): 1,690 s on 16 vCPUs (AMD EPYC).", "CCSD(T) in a triple-zeta basis, and MP2 in that and a quadruple-zeta one, in PySCF, 2 runs (17 to 21 atoms): 2,467 to 6,277 s each on 32 vCPUs (AMD EPYC, Intel Xeon).", "CCSD(T) in a triple-zeta basis, and MP2 in that and a quadruple-zeta one, in PySCF, 2 runs (4 to 8 atoms): 7 to 126 s each on 4 vCPUs (AMD EPYC, Intel Xeon)."]}